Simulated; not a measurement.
{"material": "Pcca BiGaO₃(010) on R-3m MgB₉N(0001)", "family": "junctions of semiconductors and insulators", "design": {"substrate": "MgB9N", "film": "BiGaO3", "fit": 1}, "method": "One abrupt interface between two stoichiometric slabs in vacuum, at 0 K, with the film strained to the substrate. Indices are on the axes of each space group's standard setting. Each crystal was relaxed beforehand in r²SCAN+rVV10 in VASP. The learned potential PET-MAD ranked its faces and endings, and with D3 chose the arrangement, and but for magnetic metals and some other magnets set the film's thinning and inner displacements and each slab's far face, which DFT holds as they are. r²SCAN+rVV10 in our DFT code (PAW, 480 eV, dipole correction) relaxed up to 6 Å on each side of the interface, and the same atoms of each slab alone, for up to three pairs of endings. The values are those of the pair with the highest work of separation less the cost of its two cuts, which is the potential's less what the bare slabs gain in DFT. Band edges are those of the unstrained bulk crystals in HSE06, plus any spin–orbit shift from r²SCAN in VASP, lined up by the atoms' potentials in each slab's middle, and followed to the interface along any field there.", "check_against_measurements": {"summary": "The valence offsets were compared with published measurements on 103 pairs, whatever face was measured, and the conduction offsets on 40, many of them derived from measured gaps. They were 0.91 and 0.93 eV off (root mean square). Half of the valence offsets were within 0.38 eV, but 19 missed by over 1 eV, and the worst by 3.9 eV. Sorted afterwards, those with a face that is said to be made neutral by a partly filled plane, or with a warning of a field, did no better than predicting no change, and those with a gap of over 6 eV were about 1.2 eV off. The work and the dipole are unchecked. About a fifth of the library was added after this comparison: most of its magnets, ordered alloys and semimetals, every crystal of over 24 atoms, and those with Pr, Nd or a noble gas.", "properties": {"valence offset": {"bar": "missed, with a mean error in a change of 0.92 eV, against a bar of 0.35 and 1.76 for predicting no change", "least_change_taken_as_resolved": "0.95 eV"}, "conduction offset": {"bar": "missed, with a mean error in a change of 0.70 eV, against a bar of 0.35 and 1.42 for predicting no change", "least_change_taken_as_resolved": "0.95 eV"}}}, "known_limit": "Our DFT code often warns that a k-mesh, which is shifted off Γ, lacks the crystal's symmetry. For 107 bulk crystals with that warning, the HSE06 gaps were within 0.1 eV of VASP's. Its effect on the slabs is untested.", "warnings": ["Nothing tests how far the two crystals would react in time, or whether this interface could be grown. Other faces, endings or oxygen contents can give very different values."], "caution": "Some of these results are doubtful; see the notes after them.", "substrate": {"formula": "MgB9N", "space_group": "R-3m", "lattice_lengths_A": [5.476, 5.476, 19.963], "face": "(0001)", "cells_in_the_ending": 1, "outer_planes_before_relaxing": "MgB₃, B₃ at 1.4 Å, N at 2.1 Å, B₃ at 2.4 Å", "on_the_relaxed_bare_face": "each element's outermost atom lies at a depth of 0.0 Å for B, 0.1 Å for Mg and 2.2 Å for N", "hse06_gap_eV": 2.35, "r2scan_rvv10_gap_without_spin_orbit_coupling_eV": 1.86, "spin_orbit_coupling_included": false, "bare_ionisation_energy_eV": 5.39, "bare_electron_affinity_eV": 3.04}, "film": {"formula": "BiGaO3", "space_group": "Pcca", "lattice_lengths_A": [5.413, 5.143, 9.878], "face": "(010)", "cells_in_the_ending": 1, "outer_planes_before_relaxing": "Bi₂, O₄ at 1.2 Å, O₂ at 1.9 Å, Ga₄ at 2.6 Å (the cut goes through a plane of Bi₄, and leaves it partly filled, with Bi₂)", "on_the_relaxed_bare_face": "each element's outermost atom lies at a depth of 0.0 Å for Bi, 0.7 Å for O and 2.2 Å for Ga", "note": "The lattice lengths are the unstrained crystal's, and the bare levels the strained film's.", "hse06_gap_eV": 2.94, "r2scan_rvv10_gap_without_spin_orbit_coupling_eV": 2.34, "spin_orbit_coupling_included": true, "bare_ionisation_energy_eV": 5.33, "bare_electron_affinity_eV": 2.39}, "fit": "1 cell of BiGaO₃(010) on 2 of MgB₉N(0001), with [100] along [1-210], in 51.9 Å² and 212 atoms; the film is strained by +1.1% and −4.0% in the plane and +1.7% along its normal", "values": {"valence_offset_eV": -1.61, "conduction_offset_eV": -1.03, "work_of_separation_J_per_m2": 1.21, "shortest_distance_across_A": 1.39, "interface_dipole_eV": -1.68, "alignment": "staggered (type II), with the lower conduction edge in BiGaO₃ and the higher valence edge in MgB₉N"}, "standard_errors": {}, "definitions": {"valence_offset_eV": "The film's valence edge less the substrate's.", "conduction_offset_eV": "The film's conduction edge less the substrate's.", "work_of_separation_J_per_m2": "The energy to part the interface into two relaxed slabs, with the film still strained.", "shortest_distance_across_A": "The shortest distance between an atom of the substrate and one of the film.", "interface_dipole_eV": "How far joining raises the film's levels against the substrate's, from where a common vacuum level puts them."}, "search": ["the learned potential PET-MAD, with D3's dispersion, relaxed 32 placings, and has a work of separation of 1.42 J/m² for this one", "MgB₉N ends, before relaxing and in one cell of its face, in MgB₃, B₃ at 1.4 Å, N at 2.1 Å, B₃ at 2.4 Å", "BiGaO₃ ends, before relaxing and in one cell of its face, in Bi₂, O₄ at 1.2 Å, O₂ at 1.9 Å, Ga₄ at 2.6 Å (the cut goes through a plane of Bi₄, and leaves it partly filled, with Bi₂)"], "other_endings": [], "bonding": "shortest distance across 1.39 Å (O–B, the film's atom first); contacts within 1.17 times their covalent radii and 0.7 Å of both atoms' shortest: O–B 1.9 per nm² at 1.39 Å, O–Mg 5.8 per nm² at 2.01–2.14 Å, Bi–B 5.8 per nm² at 2.27–2.71 Å", "structure": {"cell_A": [[5.476, 0.0, 0.0], [0.0, 9.484, 0.0], [0.0, 0.0, 53.76]], "symbols": "Mg B B B B B B N B B B B B B N B B B B B B Mg Mg B B B B B B N B B B B B B N B B B B B B Mg Mg B B B B B B N B B B B B B N B B B B B B Mg Mg B B B B B B N B B B B B B N B B B B B B Mg Mg B B B B B B N B B B B B B N B B B B B B Mg Mg B B B B B B N B B B B B B N B B B B B B Mg Bi Bi O O O O O O Ga Ga Ga Ga O O O O O O Bi Bi Bi Bi O O O O O O Ga Ga Ga Ga O O O O O O Bi Bi Bi Bi O O O O O O Ga Ga Ga Ga O O O O O O Bi Bi Bi Bi O O O O O O Ga Ga Ga Ga O O O O O O Bi Bi", "substrate_atoms": 132, "positions_from_the_learned_potential_A": [[2.71, 4.75, 6.92], [3.55, 2.05, 7.01], [1.94, 2.05, 7.02], [2.74, 0.66, 7.02], [4.6, 2.66, 8.16], [0.87, 2.66, 8.16], [0.0, 4.17, 8.16], [2.74, 4.74, 8.98], [1.45, 4.0, 9.25], [4.03, 4.0, 9.25], [0.0, 1.49, 9.25], [4.02, 2.32, 9.86], [1.46, 2.32, 9.86], [2.74, 0.1, 9.86], [2.74, 1.58, 10.21], [0.88, 3.67, 10.91], [4.59, 3.67, 10.91], [0.0, 2.14, 10.91], [1.87, 4.24, 12.16], [3.61, 4.24, 12.16], [-0.0, 1.01, 12.16], [2.74, 1.58, 12.3], [5.48, 3.16, 13.46], [0.87, 0.5, 13.61], [4.6, 0.5, 13.61], [2.74, 3.74, 13.61], [1.85, 1.07, 14.86], [3.62, 1.07, 14.86], [2.74, 2.6, 14.86], [5.48, 3.16, 15.55], [4.19, 2.42, 15.89], [1.28, 2.42, 15.89], [5.48, 4.64, 15.89], [1.28, 0.74, 16.53], [4.19, 0.74, 16.53], [2.74, 3.26, 16.53], [0.0, 0.0, 16.87], [3.62, 2.09, 17.56], [1.85, 2.09, 17.56], [2.74, 0.56, 17.56], [4.6, 2.66, 18.82], [0.87, 2.66, 18.82], [-0.0, 4.17, 18.82], [0.0, 0.0, 18.96], [2.74, 1.58, 20.12], [0.87, 3.66, 20.26], [4.6, 3.66, 20.26], [5.48, 2.16, 20.26], [1.85, 4.24, 21.51], [3.62, 4.24, 21.51], [0.0, 1.02, 21.51], [2.73, 1.59, 22.22], [1.45, 0.83, 22.56], [4.02, 0.84, 22.53], [2.74, 3.07, 22.56], [1.29, 3.92, 23.17], [4.2, 3.9, 23.18], [0.0, 1.69, 23.17], [0.01, 3.17, 23.5], [0.88, 0.51, 24.25], [4.58, 0.52, 24.19], [2.75, 3.76, 24.23], [1.94, 1.28, 25.29], [3.57, 1.24, 25.27], [2.82, 2.62, 25.5], [0.47, 3.29, 25.6], [5.45, 0.01, 6.92], [0.81, 6.79, 7.01], [4.67, 6.79, 7.02], [0.0, 5.4, 7.02], [1.87, 7.4, 8.16], [3.61, 7.4, 8.16], [2.74, 8.91, 8.16], [0.0, 9.48, 8.98], [4.19, 8.74, 9.25], [1.29, 8.74, 9.25], [2.74, 6.23, 9.25], [1.28, 7.06, 9.86], [4.19, 7.06, 9.86], [0.0, 4.84, 9.86], [0.0, 6.32, 10.21], [3.62, 8.41, 10.91], [1.86, 8.41, 10.91], [2.74, 6.89, 10.91], [4.6, 8.98, 12.16], [0.87, 8.98, 12.16], [2.74, 5.75, 12.16], [0.0, 6.32, 12.3], [2.74, 7.9, 13.46], [3.61, 5.25, 13.61], [1.87, 5.25, 13.61], [-0.0, 8.48, 13.61], [4.59, 5.81, 14.86], [0.89, 5.81, 14.86], [5.48, 7.35, 14.86], [2.74, 7.9, 15.55], [1.45, 7.16, 15.89], [4.02, 7.16, 15.89], [2.74, 9.39, 15.89], [4.02, 5.48, 16.53], [1.45, 5.48, 16.53], [0.0, 8.0, 16.53], [2.74, 4.74, 16.87], [0.89, 6.83, 17.56], [4.59, 6.83, 17.56], [5.48, 5.3, 17.56], [1.87, 7.4, 18.82], [3.61, 7.4, 18.82], [2.74, 8.91, 18.82], [2.74, 4.74, 18.96], [5.48, 6.32, 20.12], [3.61, 8.41, 20.26], [1.87, 8.41, 20.26], [2.74, 6.9, 20.26], [4.58, 8.96, 21.52], [0.89, 8.96, 21.53], [2.74, 5.78, 21.52], [0.0, 6.33, 22.21], [4.19, 5.59, 22.53], [1.29, 5.59, 22.56], [5.47, 7.8, 22.57], [3.99, 8.65, 23.2], [1.45, 8.63, 23.23], [2.74, 6.44, 23.21], [2.73, 7.91, 23.58], [3.67, 5.28, 24.19], [1.86, 5.28, 24.24], [5.45, 8.46, 24.27], [4.66, 5.68, 25.52], [0.92, 5.78, 25.57], [5.17, 7.14, 25.24], [2.56, 7.87, 26.12], [1.9, 2.77, 46.84], [1.9, 7.51, 46.84], [1.19, 4.57, 46.15], [3.79, 3.11, 46.1], [2.62, 9.31, 46.15], [0.02, 7.85, 46.11], [0.88, 1.81, 45.21], [2.93, 6.56, 45.21], [2.05, 0.46, 44.55], [4.6, 7.28, 44.65], [4.68, 2.53, 44.64], [1.76, 5.21, 44.55], [0.35, 6.16, 43.79], [3.45, 1.42, 43.79], [5.47, 3.4, 43.2], [2.74, 4.41, 43.22], [3.81, 8.15, 43.2], [1.07, 9.15, 43.22], [1.89, 2.8, 41.99], [4.62, 5.0, 42.0], [4.65, 0.26, 42.0], [1.91, 7.54, 41.99], [1.05, 4.39, 40.8], [3.79, 3.35, 40.8], [2.75, 9.14, 40.8], [0.01, 8.09, 40.81], [0.53, 1.5, 40.13], [3.27, 6.24, 40.13], [1.9, 0.47, 39.38], [4.64, 7.27, 39.39], [4.64, 2.53, 39.39], [1.9, 5.21, 39.38], [0.53, 6.24, 38.64], [3.27, 1.5, 38.64], [0.01, 3.34, 37.96], [2.75, 4.4, 37.96], [3.79, 8.09, 37.97], [1.05, 9.14, 37.97], [1.9, 2.78, 36.77], [4.64, 4.97, 36.77], [4.64, 0.23, 36.77], [1.9, 7.52, 36.77], [1.05, 4.39, 35.57], [3.79, 3.35, 35.57], [2.75, 9.14, 35.57], [0.01, 8.09, 35.58], [0.53, 1.5, 34.9], [3.27, 6.24, 34.9], [1.9, 0.47, 34.15], [4.64, 7.27, 34.16], [4.64, 2.53, 34.16], [1.9, 5.21, 34.15], [0.53, 6.24, 33.41], [3.27, 1.5, 33.41], [0.01, 3.34, 32.73], [2.75, 4.4, 32.73], [3.79, 8.09, 32.74], [1.05, 9.14, 32.74], [1.99, 2.69, 31.59], [4.64, 4.93, 31.57], [4.68, 0.15, 31.57], [1.8, 7.39, 31.54], [0.89, 4.08, 30.17], [3.81, 3.32, 30.42], [2.94, 8.8, 30.2], [5.43, 7.97, 30.38], [0.91, 1.37, 29.68], [2.46, 6.35, 29.48], [2.27, 0.44, 28.87], [4.05, 7.38, 29.18], [5.16, 2.7, 29.27], [1.18, 5.32, 28.66], [4.89, 5.77, 28.77], [3.85, 1.39, 28.63], [0.15, 3.46, 27.6], [1.63, 6.05, 26.78], [4.05, 8.18, 27.49], [1.54, 9.04, 27.44], [3.67, 4.59, 27.24], [5.07, 0.49, 27.05]], "relaxed_positions_A": [[2.71, 4.75, 6.92], [3.55, 2.05, 7.01], [1.94, 2.05, 7.02], [2.74, 0.66, 7.02], [4.6, 2.66, 8.16], [0.87, 2.66, 8.16], [0.0, 4.17, 8.16], [2.74, 4.74, 8.98], [1.45, 4.0, 9.25], [4.03, 4.0, 9.25], [0.0, 1.49, 9.25], [4.02, 2.32, 9.86], [1.46, 2.32, 9.86], [2.74, 0.1, 9.86], [2.74, 1.58, 10.21], [0.88, 3.67, 10.91], [4.59, 3.67, 10.91], [0.0, 2.14, 10.91], [1.87, 4.24, 12.16], [3.61, 4.24, 12.16], [0.0, 1.01, 12.16], [2.74, 1.58, 12.3], [5.48, 3.16, 13.46], [0.87, 0.5, 13.61], [4.6, 0.5, 13.61], [2.74, 3.74, 13.61], [1.85, 1.07, 14.86], [3.62, 1.07, 14.86], [2.74, 2.6, 14.86], [5.48, 3.16, 15.55], [4.19, 2.42, 15.89], [1.28, 2.42, 15.89], [5.48, 4.64, 15.89], [1.28, 0.74, 16.53], [4.19, 0.74, 16.53], [2.74, 3.26, 16.53], [0.0, 0.0, 16.87], [3.62, 2.09, 17.56], [1.85, 2.09, 17.56], [2.74, 0.56, 17.56], [4.6, 2.66, 18.82], [0.87, 2.66, 18.82], [0.0, 4.17, 18.82], [0.0, 0.0, 18.96], [2.74, 1.58, 20.12], [0.87, 3.66, 20.26], [4.6, 3.66, 20.26], [5.48, 2.16, 20.26], [1.86, 4.24, 21.51], [3.62, 4.23, 21.51], [0.01, 1.02, 21.52], [2.74, 1.59, 22.22], [1.46, 0.84, 22.57], [4.03, 0.84, 22.54], [2.74, 3.07, 22.56], [1.28, 3.92, 23.17], [4.21, 3.91, 23.18], [0.01, 1.69, 23.18], [0.01, 3.17, 23.51], [0.89, 0.51, 24.26], [4.6, 0.52, 24.2], [2.75, 3.77, 24.24], [1.91, 1.22, 25.41], [3.51, 1.1, 25.31], [2.83, 2.59, 25.46], [0.41, 3.09, 25.58], [5.45, 0.01, 6.92], [0.81, 6.79, 7.01], [4.67, 6.79, 7.02], [0.0, 5.4, 7.02], [1.87, 7.4, 8.16], [3.61, 7.4, 8.16], [2.74, 8.91, 8.16], [0.0, 9.48, 8.98], [4.19, 8.74, 9.25], [1.29, 8.74, 9.25], [2.74, 6.23, 9.25], [1.28, 7.06, 9.86], [4.19, 7.06, 9.86], [0.0, 4.84, 9.86], [0.0, 6.32, 10.21], [3.62, 8.41, 10.91], [1.86, 8.41, 10.91], [2.74, 6.89, 10.91], [4.6, 8.98, 12.16], [0.87, 8.98, 12.16], [2.74, 5.75, 12.16], [0.0, 6.32, 12.3], [2.74, 7.9, 13.46], [3.61, 5.25, 13.61], [1.87, 5.25, 13.61], [0.0, 8.48, 13.61], [4.59, 5.81, 14.86], [0.89, 5.81, 14.86], [5.48, 7.35, 14.86], [2.74, 7.9, 15.55], [1.45, 7.16, 15.89], [4.02, 7.16, 15.89], [2.74, 9.39, 15.89], [4.02, 5.48, 16.53], [1.45, 5.48, 16.53], [0.0, 8.0, 16.53], [2.74, 4.74, 16.87], [0.89, 6.83, 17.56], [4.59, 6.83, 17.56], [5.48, 5.3, 17.56], [1.87, 7.4, 18.82], [3.61, 7.4, 18.82], [2.74, 8.91, 18.82], [2.74, 4.74, 18.96], [5.48, 6.32, 20.12], [3.61, 8.41, 20.26], [1.87, 8.41, 20.26], [2.74, 6.9, 20.26], [4.59, 8.97, 21.52], [0.89, 8.97, 21.53], [2.73, 5.77, 21.51], [0.0, 6.33, 22.19], [4.19, 5.59, 22.52], [1.28, 5.59, 22.54], [5.48, 7.8, 22.53], [4.0, 8.64, 23.2], [1.47, 8.63, 23.22], [2.74, 6.45, 23.2], [2.74, 7.91, 23.55], [3.67, 5.29, 24.16], [1.85, 5.28, 24.22], [5.47, 8.45, 24.23], [4.61, 5.74, 25.53], [0.93, 5.77, 25.56], [4.99, 7.18, 25.2], [2.5, 8.05, 26.19], [1.85, 2.78, 46.91], [1.85, 7.52, 46.91], [1.13, 4.58, 46.22], [3.73, 3.12, 46.17], [2.56, 9.32, 46.22], [-0.04, 7.86, 46.17], [0.82, 1.82, 45.27], [2.87, 6.57, 45.27], [1.99, 0.47, 44.62], [4.55, 7.29, 44.71], [4.62, 2.54, 44.71], [1.7, 5.22, 44.62], [0.3, 6.17, 43.86], [3.39, 1.43, 43.85], [5.41, 3.41, 43.27], [2.68, 4.42, 43.28], [3.75, 8.16, 43.27], [1.01, 9.16, 43.28], [1.83, 2.81, 42.06], [4.57, 5.02, 42.07], [4.6, 0.27, 42.07], [1.86, 7.55, 42.06], [0.99, 4.4, 40.87], [3.73, 3.36, 40.87], [2.7, 9.15, 40.87], [-0.04, 8.1, 40.87], [0.48, 1.51, 40.2], [3.21, 6.26, 40.2], [1.85, 0.48, 39.45], [4.58, 7.28, 39.45], [4.58, 2.54, 39.45], [1.84, 5.22, 39.45], [0.48, 6.25, 38.71], [3.22, 1.51, 38.7], [-0.04, 3.36, 38.03], [2.7, 4.41, 38.03], [3.73, 8.1, 38.03], [0.99, 9.15, 38.03], [1.85, 2.79, 36.83], [4.58, 4.98, 36.84], [4.58, 0.24, 36.84], [1.84, 7.53, 36.83], [0.99, 4.4, 35.64], [3.73, 3.36, 35.64], [2.7, 9.15, 35.64], [-0.04, 8.1, 35.64], [0.48, 1.51, 34.97], [3.21, 6.26, 34.97], [1.85, 0.48, 34.22], [4.58, 7.28, 34.22], [4.58, 2.54, 34.22], [1.84, 5.22, 34.22], [0.48, 6.25, 33.48], [3.22, 1.51, 33.47], [-0.04, 3.36, 32.8], [2.7, 4.41, 32.8], [3.73, 8.1, 32.8], [0.99, 9.15, 32.8], [1.93, 2.72, 31.63], [4.59, 4.93, 31.6], [4.61, 0.15, 31.62], [1.74, 7.4, 31.59], [0.84, 4.1, 30.24], [3.76, 3.33, 30.47], [2.87, 8.8, 30.3], [5.36, 7.97, 30.47], [0.89, 1.4, 29.76], [2.38, 6.34, 29.54], [2.23, 0.43, 28.94], [3.98, 7.36, 29.24], [5.12, 2.71, 29.31], [1.1, 5.35, 28.66], [4.82, 5.76, 28.83], [3.81, 1.39, 28.7], [0.16, 3.51, 27.66], [1.56, 6.09, 26.76], [3.9, 8.23, 27.62], [1.38, 8.96, 27.63], [3.64, 4.51, 27.18], [5.0, 0.45, 27.1]], "largest_force_eV_per_A": 0.036}, "notes_on_the_results": {"warnings": ["Alone, the slab of MgB₉N has states deep in its gap, as a face that isn't fully reconstructed does. Its bare levels, the dipole and the work may therefore be far from a real surface's, and so may the line-up where the crystals hardly bond.", "BiGaO₃'s bare levels, and so the dipole, are those of its partly filled plane, and may be far from a real surface's. So may the line-up, where the crystals hardly bond.", "The joined cell has next to no gap in r²SCAN, so the offsets depend on how the states there are filled.", "The joined cell has rearranged, moving an atom of O in BiGaO₃ by 2.2 Å, and another search could end elsewhere."]}, "run_times": ["structure search with the learned potential PET-MAD and D3 (212 atoms): 1,070 s on 16 vCPUs (AMD EPYC).", "r²SCAN+rVV10 potentials and edges of a bulk crystal in our DFT code, 2 runs (20 to 22 atoms): 4 to 7 s each on 16 vCPUs (AMD EPYC).", "HSE06 band edges of a bulk crystal in our DFT code (22 atoms): 10 s on 16 vCPUs (Intel Xeon).", "HSE06 band edges of a bulk crystal in our DFT code (20 atoms): 26 s on 60 vCPUs (AMD EPYC).", "r²SCAN+rVV10 relaxation of a slab in our DFT code, 4 runs (80 to 212 atoms): 58 to 823 s each on 16 vCPUs (AMD EPYC).", "r²SCAN+rVV10 single point of a slab in our DFT code, 3 runs (80 to 212 atoms): 32 to 111 s each on 16 vCPUs (AMD EPYC, Intel Xeon)."]}